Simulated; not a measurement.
{"series": "Selective deposition: Ru(tmm)(CO)₃ [tricarbonyl(trimethylenemethane)ruthenium] on a layer of SiMe(NMe₂)₃ [tris(dimethylamino)(methyl)silane] on each surface", "what_changes": "the surface", "about": "These values are gathered from the members' own records, and the series may have further members that aren't given here. A pair of members is compared in the methods that have both. The methods disagree on it if two put it in opposite orders, each by more than any stated margin, and it's otherwise too close to tell if one is within that margin. Signs are counted likewise. A percentage is null where the mean size is within the margin. Agreement between methods doesn't show that they're right.", "quantities": [{"quantity": "the whole precursor's adsorption energy on the full layer, in eV", "methods_and_checks": ["Plane-wave PAW DFT on slabs in the DFT code. Learned potentials proposed the structures, r²SCAN+rVV10 converged them, and any other method is a single point on those. Energies have no zero-point terms. Each member has the fastest of its searched reactions, by transition-state theory at 250 °C and 10 Pa, so the sort can change along the series. A product can fall back until its by-product leaves, or until a further step uses it up, which is assumed to take a second. An H atom that splits off an arriving molecule on a metal is assumed not to return. The layer is one packing in a small periodic cell, on an ideal slab, and a missing molecule repeats in every cell. A real layer has a range of gaps, and boundaries and dirt, and can spread aside to make room. A co-reactant can also change it, as by hydrolysing a silane's remaining ligands. So these numbers don't say whether a real film grows. No barrier in a layer has been checked against a measurement. Forty cases on layers were searched again, from another seed and with twice the effort. In r²SCAN+rVV10, 76 bound states moved by 0.06 eV on average (5% of the binding), and three were lower by 0.2 to 0.9 eV. 126 reactions' tops moved by 0.15 eV (13% of their mean distance from the gas's level): 12 were lower by 0.2 to 1.3 eV, and 14 higher by 0.2 to 1.0. So the fastest rate at 250 °C moved over a hundredfold on 17 of 75 faces. Both searches share their potentials and their rules for sites, and can miss the same path. These are calculated steps on ideal slabs, and no forecast of whether or where a film grows, even where the methods agree. A rule that we built on such steps called 22 of 50 published cases of selective deposition rightly (44%), where always saying “no selectivity” gets 25."], "members": [{"member": "amorphous SiO₂ with 4.1 OH per nm²", "r²SCAN+rVV10": -0.64, "rev-vdW-DF2": -0.59, "optB88-vdW": -0.84, "HSE06-D3(BJ)": -0.69, "ωB97M-V": -0.69}, {"member": "methylated amorphous SiO₂ (a model of SiOCH), with 2.8 Si–CH₃ and 1.4 OH per nm²", "r²SCAN+rVV10": -0.56, "rev-vdW-DF2": -0.5, "optB88-vdW": -0.77, "HSE06-D3(BJ)": -0.63, "ωB97M-V": -0.59}], "agreement": {"margin": 0.1, "all methods": {"on_each_member's_sign": {"agree": 2, "disagree": 0}, "on_each_pair's_order": {"agree": 0, "disagree": 0, "too_close_to_tell": 1}}, "rev-vdW-DF2 against r²SCAN+rVV10": {"on_each_member's_sign": {"agree": 2, "disagree": 0}, "on_each_pair's_order": {"agree": 0, "disagree": 0, "too_close_to_tell": 1}, "mean_difference": 0.055, "mean_absolute_difference_as_percent_of_the_mean_size": 9.2, "mean_absolute_difference_in_changes_between_members_as_percent_of_their_mean_size": null}, "optB88-vdW against r²SCAN+rVV10": {"on_each_member's_sign": {"agree": 2, "disagree": 0}, "on_each_pair's_order": {"agree": 0, "disagree": 0, "too_close_to_tell": 1}, "mean_difference": -0.205, "mean_absolute_difference_as_percent_of_the_mean_size": 34.2, "mean_absolute_difference_in_changes_between_members_as_percent_of_their_mean_size": null}, "HSE06-D3(BJ) against r²SCAN+rVV10": {"on_each_member's_sign": {"agree": 2, "disagree": 0}, "on_each_pair's_order": {"agree": 0, "disagree": 0, "too_close_to_tell": 1}, "mean_difference": -0.06, "mean_absolute_difference_as_percent_of_the_mean_size": 10.0, "mean_absolute_difference_in_changes_between_members_as_percent_of_their_mean_size": null}, "ωB97M-V against r²SCAN+rVV10": {"on_each_member's_sign": {"agree": 2, "disagree": 0}, "on_each_pair's_order": {"agree": 0, "disagree": 0, "too_close_to_tell": 1}, "mean_difference": -0.04, "mean_absolute_difference_as_percent_of_the_mean_size": 6.7, "mean_absolute_difference_in_changes_between_members_as_percent_of_their_mean_size": null}}}, {"quantity": "the energy of the fastest reaction's top on the full layer, from the reactants, in eV", "methods_and_checks": ["Plane-wave PAW DFT on slabs in the DFT code. Learned potentials proposed the structures, r²SCAN+rVV10 converged them, and any other method is a single point on those. Energies have no zero-point terms. Each member has the fastest of its searched reactions, by transition-state theory at 250 °C and 10 Pa, so the sort can change along the series. A product can fall back until its by-product leaves, or until a further step uses it up, which is assumed to take a second. An H atom that splits off an arriving molecule on a metal is assumed not to return. The layer is one packing in a small periodic cell, on an ideal slab, and a missing molecule repeats in every cell. A real layer has a range of gaps, and boundaries and dirt, and can spread aside to make room. A co-reactant can also change it, as by hydrolysing a silane's remaining ligands. So these numbers don't say whether a real film grows. No barrier in a layer has been checked against a measurement. Forty cases on layers were searched again, from another seed and with twice the effort. In r²SCAN+rVV10, 76 bound states moved by 0.06 eV on average (5% of the binding), and three were lower by 0.2 to 0.9 eV. 126 reactions' tops moved by 0.15 eV (13% of their mean distance from the gas's level): 12 were lower by 0.2 to 1.3 eV, and 14 higher by 0.2 to 1.0. So the fastest rate at 250 °C moved over a hundredfold on 17 of 75 faces. Both searches share their potentials and their rules for sites, and can miss the same path. These are calculated steps on ideal slabs, and no forecast of whether or where a film grows, even where the methods agree. A rule that we built on such steps called 22 of 50 published cases of selective deposition rightly (44%), where always saying “no selectivity” gets 25."], "members": [{"member": "amorphous SiO₂ with 4.1 OH per nm²", "note": "O–H* + Ru(tmm)(CO)₃ → O–Ru(CO)₃(tmm·H)*. Its top is a constrained structure, and no saddle.", "r²SCAN+rVV10": 0.87, "rev-vdW-DF2": 0.92, "optB88-vdW": 0.59, "HSE06-D3(BJ)": 0.95, "ωB97M-V": 0.95}, {"member": "methylated amorphous SiO₂ (a model of SiOCH), with 2.8 Si–CH₃ and 1.4 OH per nm²", "note": "Ru(tmm)(CO)₃ → Ru(tmm)(CO)₂* + CO.", "r²SCAN+rVV10": 1.42, "rev-vdW-DF2": 1.45, "optB88-vdW": 1.12, "HSE06-D3(BJ)": 1.31, "ωB97M-V": 1.15}], "agreement": {"margin": 0.1, "all methods": {"on_each_member's_sign": {"agree": 2, "disagree": 0}, "on_each_pair's_order": {"agree": 1, "disagree": 0}}, "rev-vdW-DF2 against r²SCAN+rVV10": {"on_each_member's_sign": {"agree": 2, "disagree": 0}, "on_each_pair's_order": {"agree": 1, "disagree": 0}, "mean_difference": 0.04, "mean_absolute_difference_as_percent_of_the_mean_size": 3.5, "mean_absolute_difference_in_changes_between_members_as_percent_of_their_mean_size": 3.6}, "optB88-vdW against r²SCAN+rVV10": {"on_each_member's_sign": {"agree": 2, "disagree": 0}, "on_each_pair's_order": {"agree": 1, "disagree": 0}, "mean_difference": -0.29, "mean_absolute_difference_as_percent_of_the_mean_size": 25.3, "mean_absolute_difference_in_changes_between_members_as_percent_of_their_mean_size": 3.6}, "HSE06-D3(BJ) against r²SCAN+rVV10": {"on_each_member's_sign": {"agree": 2, "disagree": 0}, "on_each_pair's_order": {"agree": 1, "disagree": 0}, "mean_difference": -0.015, "mean_absolute_difference_as_percent_of_the_mean_size": 8.3, "mean_absolute_difference_in_changes_between_members_as_percent_of_their_mean_size": 34.5}, "ωB97M-V against r²SCAN+rVV10": {"on_each_member's_sign": {"agree": 2, "disagree": 0}, "on_each_pair's_order": {"agree": 1, "disagree": 0}, "mean_difference": -0.095, "mean_absolute_difference_as_percent_of_the_mean_size": 15.3, "mean_absolute_difference_in_changes_between_members_as_percent_of_their_mean_size": 63.6}}}]}